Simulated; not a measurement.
{"material": "Imma Zn₂SnO₄(010) [spinel (110)] on F-43m CuI(110)", "family": "junctions of semiconductors and insulators", "design": {"substrate": "CuI", "film": "Zn2SnO4", "fit": 1}, "method": "One abrupt interface between two stoichiometric slabs in vacuum, at 0 K, with the film strained to the substrate. Indices are on the axes of each space group's standard setting. Each crystal was relaxed beforehand in r²SCAN+rVV10 in VASP. The learned potential PET-MAD ranked its faces and endings, and with D3 chose the arrangement, and but for magnetic metals and some other magnets set the film's thinning and inner displacements and each slab's far face, which DFT holds as they are. r²SCAN+rVV10 in our DFT code (PAW, 480 eV, dipole correction) relaxed up to 6 Å on each side of the interface, and the same atoms of each slab alone, for up to three pairs of endings. The values are those of the pair with the highest work of separation less the cost of its two cuts, which is the potential's less what the bare slabs gain in DFT. Band edges are those of the unstrained bulk crystals in HSE06, plus any spin–orbit shift from r²SCAN in VASP, lined up by the atoms' potentials in each slab's middle, and followed to the interface along any field there.", "check_against_measurements": {"summary": "The valence offsets were compared with published measurements on 103 pairs, whatever face was measured, and the conduction offsets on 40, many of them derived from measured gaps. They were 0.91 and 0.93 eV off (root mean square). Half of the valence offsets were within 0.38 eV, but 19 missed by over 1 eV, and the worst by 3.9 eV. Sorted afterwards, those with a face that is said to be made neutral by a partly filled plane, or with a warning of a field, did no better than predicting no change, and those with a gap of over 6 eV were about 1.2 eV off. The work and the dipole are unchecked. About a fifth of the library was added after this comparison: most of its magnets, ordered alloys and semimetals, every crystal of over 24 atoms, and those with Pr, Nd or a noble gas.", "properties": {"valence offset": {"bar": "missed, with a mean error in a change of 0.92 eV, against a bar of 0.35 and 1.76 for predicting no change", "least_change_taken_as_resolved": "0.95 eV"}, "conduction offset": {"bar": "missed, with a mean error in a change of 0.70 eV, against a bar of 0.35 and 1.42 for predicting no change", "least_change_taken_as_resolved": "0.95 eV"}}}, "known_limit": "Our DFT code often warns that a k-mesh, which is shifted off Γ, lacks the crystal's symmetry. For 107 bulk crystals with that warning, the HSE06 gaps were within 0.1 eV of VASP's. Its effect on the slabs is untested.", "warnings": ["Zn₂SnO₄ is a small ordered cell, which stands for a crystal whose mixed atoms are usually disordered. Its gap and band edges may differ from a random one's by a few tenths of an eV.", "Nothing tests how far the two crystals would react in time, or whether this interface could be grown. Other faces, endings or oxygen contents can give very different values."], "caution": "Some of these results are doubtful; see the notes after them.", "substrate": {"formula": "CuI", "space_group": "F-43m", "lattice_lengths_A": [5.985, 5.985, 5.985], "face": "(110)", "cells_in_the_ending": 1, "outer_planes_before_relaxing": "CuI, CuI at 2.1 Å", "on_the_relaxed_bare_face": "each element's outermost atom lies at a depth of 0.0 Å for I and 1.3 Å for Cu", "hse06_gap_eV": 2.56, "r2scan_rvv10_gap_without_spin_orbit_coupling_eV": 1.67, "spin_orbit_coupling_included": true, "bare_ionisation_energy_eV": 5.44, "bare_electron_affinity_eV": 2.88}, "film": {"formula": "Zn2SnO4", "space_group": "Imma", "lattice_lengths_A": [5.984, 6.236, 8.66], "face": "(010)", "cells_in_the_ending": 1, "outer_planes_before_relaxing": "Sn₂O₄, Zn₄O₄ at 1.7 Å", "on_the_relaxed_bare_face": "each element's outermost atom lies at a depth of 0.0 Å for O, 0.2 Å for Sn and 1.5 Å for Zn", "note": "The lattice lengths are the unstrained crystal's, and the bare levels the strained film's.", "hse06_gap_eV": 2.82, "r2scan_rvv10_gap_without_spin_orbit_coupling_eV": 1.53, "spin_orbit_coupling_included": true, "bare_ionisation_energy_eV": 7.06, "bare_electron_affinity_eV": 4.25}, "fit": "1 cell of Zn₂SnO₄(010) on 2 of CuI(110), with [100] along [001], in 50.7 Å² and 148 atoms; the film is strained by +0.0% and −2.3% in the plane and +1.1% along its normal", "values": {"valence_offset_eV": -2.12, "conduction_offset_eV": -1.86, "work_of_separation_J_per_m2": 0.81, "shortest_distance_across_A": 2.0, "interface_dipole_eV": -0.5, "alignment": "staggered (type II), with the lower conduction edge in Zn₂SnO₄ and the higher valence edge in CuI"}, "standard_errors": {"valence_offset_eV": 0.2, "conduction_offset_eV": 0.2, "interface_dipole_eV": 0.2}, "definitions": {"valence_offset_eV": "The film's valence edge less the substrate's.", "conduction_offset_eV": "The film's conduction edge less the substrate's.", "work_of_separation_J_per_m2": "The energy to part the interface into two relaxed slabs, with the film still strained.", "shortest_distance_across_A": "The shortest distance between an atom of the substrate and one of the film.", "interface_dipole_eV": "How far joining raises the film's levels against the substrate's, from where a common vacuum level puts them.", "standard_errors": "Rough allowances for tied endings, a field in a slab, charge in r²SCAN's bands or a semimetal's gap on the k-mesh. They aren't statistical, and leave out the method's own error."}, "search": ["the learned potential PET-MAD, with D3's dispersion, relaxed 32 placings of 2 pairs of endings, and has a work of separation of 0.75 J/m² for this one", "CuI ends, before relaxing and in one cell of its face, in CuI, CuI at 2.1 Å", "Zn₂SnO₄ ends, before relaxing and in one cell of its face, in Sn₂O₄, Zn₄O₄ at 1.7 Å", "Zn₂SnO₄'s indices are on its ordered cell's axes, and its (010) is the (110) face of its parent spinel"], "other_endings": ["in the same DFT with Zn₂SnO₄ ending in Zn₄O₄, Sn₂O₄ at 1.6 Å, which ranks 0.21 J/m² behind: valence offset −1.73 eV, conduction offset −1.47 eV, dipole −0.06 eV and work of separation 0.59 J/m², with a bare ionisation energy of 7.11 eV for Zn₂SnO₄ and O–Cu nearest across (its joined cell's furthest atom, of Zn, moved 0.64 Å; less sure, for a rearranged bare slab)"], "bonding": "shortest distance across 2.00 Å (O–Cu, the film's atom first); contacts within 1.17 times their covalent radii and 0.7 Å of both atoms' shortest: O–Cu 7.9 per nm² at 2.00–2.06 Å, Sn–Cu 3.9 per nm² at 2.59–2.67 Å, Sn–I 3.9 per nm² at 2.76–3.16 Å", "structure": {"cell_A": [[0.0, 5.985, 0.0], [-8.464, 0.0, 0.0], [0.0, 0.0, 57.6]], "symbols": "Cu I Cu I Cu I Cu I Cu I Cu I Cu I Cu I Cu I Cu I Cu I Cu I Cu I Cu I Cu I Cu I Cu I Cu I Zn Zn Zn Zn O O O O O O Sn Sn O O Zn Zn Zn Zn O O O O O O Sn Sn O O Zn Zn Zn Zn O O O O O O Sn Sn O O Zn Zn Zn Zn O O O O O O Sn Sn O O Zn Zn Zn Zn O O O O O O Sn Sn O O Zn Zn Zn Zn O O O O O O Sn Sn O O Zn Zn Zn Zn O O O O O O Sn Sn O O Zn Zn Zn Zn O O O O O O Sn Sn O O", "substrate_atoms": 36, "positions_from_the_learned_potential_A": [[-4.25, 0.67, 8.48], [-2.13, 1.43, 7.29], [-2.09, 2.72, 9.48], [-4.22, 4.35, 9.61], [-4.23, 5.94, 11.61], [-2.11, 1.45, 11.73], [-2.12, 2.99, 13.8], [-4.23, 4.49, 13.8], [-4.23, 0.0, 15.92], [-2.12, 1.5, 15.92], [-2.12, 2.99, 18.04], [-4.23, 4.49, 18.04], [-4.26, 5.94, 20.2], [-2.12, 1.44, 20.1], [-2.14, 3.11, 22.01], [-4.24, 4.53, 22.33], [-3.71, 0.19, 25.49], [-2.19, 1.88, 24.37], [-0.02, 0.67, 8.48], [-6.36, 1.43, 7.29], [-6.33, 2.72, 9.48], [-8.45, 4.35, 9.61], [-8.46, 5.94, 11.61], [-6.34, 1.45, 11.73], [-6.35, 2.99, 13.8], [0.0, 4.49, 13.8], [0.0, 0.0, 15.92], [-6.35, 1.5, 15.92], [-6.35, 2.99, 18.04], [0.0, 4.49, 18.04], [-8.44, 5.94, 20.2], [-6.36, 1.5, 20.13], [-6.36, 3.11, 22.21], [-0.04, 4.52, 22.32], [-0.88, 0.16, 25.59], [-6.39, 1.22, 24.03], [-4.38, 5.91, 50.09], [-4.37, 2.92, 50.09], [-7.23, 4.41, 49.88], [-1.52, 1.42, 49.88], [-2.47, 5.84, 50.31], [-6.28, 5.97, 50.3], [-2.47, 2.98, 50.3], [-6.28, 2.85, 50.31], [-4.47, 1.42, 48.76], [-4.28, 4.41, 48.76], [-6.52, 1.42, 48.88], [-2.23, 4.41, 48.88], [-0.07, 1.42, 48.67], [-0.22, 4.41, 48.67], [-0.14, 2.92, 47.16], [-0.14, 5.91, 47.16], [-3.39, 1.42, 47.14], [-5.36, 4.41, 47.14], [-6.53, 2.8, 47.22], [-2.22, 3.04, 47.22], [-6.53, 0.04, 47.22], [-2.22, 5.79, 47.22], [-0.23, 4.41, 45.73], [-0.05, 1.42, 45.73], [-2.26, 4.41, 45.64], [-6.49, 1.42, 45.64], [-4.28, 4.42, 45.53], [-4.47, 1.42, 45.53], [-4.37, 5.91, 44.07], [-4.38, 2.92, 44.06], [-7.69, 4.42, 44.07], [-1.06, 1.41, 44.06], [-2.26, 5.8, 44.06], [-6.49, 0.03, 44.07], [-2.26, 3.03, 44.06], [-6.49, 2.8, 44.06], [-4.47, 1.42, 42.6], [-4.28, 4.42, 42.6], [-6.49, 1.42, 42.49], [-2.26, 4.41, 42.49], [-0.05, 1.42, 42.37], [-0.23, 4.41, 42.38], [-0.14, 2.92, 40.91], [-0.14, 5.91, 40.91], [-3.45, 1.43, 40.91], [-5.3, 4.41, 40.91], [-6.49, 2.81, 40.91], [-2.26, 3.03, 40.91], [-6.49, 0.04, 40.91], [-2.26, 5.8, 40.91], [-0.23, 4.41, 39.45], [-0.05, 1.42, 39.45], [-2.26, 4.41, 39.34], [-6.49, 1.42, 39.34], [-4.28, 4.42, 39.22], [-4.47, 1.42, 39.22], [-4.37, 5.91, 37.76], [-4.38, 2.92, 37.76], [-7.69, 4.42, 37.76], [-1.06, 1.41, 37.76], [-2.26, 5.8, 37.76], [-6.49, 0.03, 37.76], [-2.26, 3.03, 37.76], [-6.49, 2.8, 37.76], [-4.47, 1.42, 36.3], [-4.28, 4.42, 36.3], [-6.49, 1.42, 36.18], [-2.26, 4.41, 36.18], [-0.05, 1.42, 36.07], [-0.23, 4.41, 36.07], [-0.14, 2.92, 34.61], [-0.14, 5.91, 34.61], [-3.45, 1.43, 34.61], [-5.3, 4.41, 34.61], [-6.49, 2.81, 34.61], [-2.26, 3.03, 34.61], [-6.49, 0.04, 34.61], [-2.26, 5.8, 34.61], [-0.23, 4.41, 33.14], [-0.05, 1.42, 33.14], [-2.26, 4.41, 33.03], [-6.49, 1.42, 33.03], [-4.28, 4.42, 32.92], [-4.47, 1.42, 32.92], [-4.38, 5.9, 31.47], [-4.38, 2.92, 31.48], [-7.69, 4.42, 31.46], [-1.06, 1.42, 31.47], [-2.25, 5.79, 31.45], [-6.51, 0.03, 31.45], [-2.25, 3.02, 31.45], [-6.5, 2.82, 31.46], [-4.49, 1.42, 30.06], [-4.27, 4.4, 29.99], [-6.51, 1.44, 29.9], [-2.24, 4.4, 29.89], [-0.07, 1.43, 29.76], [-0.21, 4.4, 29.71], [-0.13, 2.94, 28.26], [-0.15, 5.92, 28.3], [-3.41, 1.36, 28.46], [-5.27, 4.48, 28.31], [-6.48, 2.89, 28.34], [-2.24, 2.97, 28.31], [-6.46, 0.07, 28.3], [-2.29, 5.74, 28.31], [-0.45, 4.54, 26.66], [-8.33, 1.46, 26.88], [-2.44, 4.25, 26.72], [-6.33, 1.52, 26.8], [-4.38, 4.59, 26.52], [-4.37, 1.59, 26.8]], "relaxed_positions_A": [[-4.25, 0.67, 8.48], [-2.13, 1.43, 7.29], [-2.09, 2.72, 9.48], [-4.22, 4.35, 9.61], [-4.23, 5.94, 11.61], [-2.11, 1.45, 11.73], [-2.12, 2.99, 13.8], [-4.23, 4.49, 13.8], [-4.23, 0.0, 15.92], [-2.12, 1.5, 15.92], [-2.12, 2.99, 18.04], [-4.23, 4.49, 18.04], [-4.27, 5.96, 20.18], [-2.12, 1.45, 20.11], [-2.14, 3.19, 21.94], [-4.22, 4.58, 22.35], [-3.62, 0.21, 25.56], [-2.17, 1.97, 24.43], [-0.02, 0.67, 8.48], [-6.36, 1.43, 7.29], [-6.33, 2.72, 9.48], [-8.45, 4.35, 9.61], [-8.46, 5.94, 11.61], [-6.34, 1.45, 11.73], [-6.35, 2.99, 13.8], [0.0, 4.49, 13.8], [0.0, 0.0, 15.92], [-6.35, 1.5, 15.92], [-6.35, 2.99, 18.04], [0.0, 4.49, 18.04], [-8.45, 5.95, 20.19], [-6.36, 1.51, 20.14], [-6.36, 3.2, 22.11], [-0.05, 4.57, 22.36], [-0.95, 0.15, 25.64], [-6.38, 1.34, 24.02], [-4.37, 5.88, 50.09], [-4.37, 2.89, 50.09], [-7.23, 4.38, 49.87], [-1.51, 1.39, 49.87], [-2.46, 5.81, 50.3], [-6.28, 5.94, 50.3], [-2.46, 2.95, 50.3], [-6.28, 2.82, 50.3], [-4.47, 1.39, 48.75], [-4.27, 4.38, 48.75], [-6.51, 1.39, 48.87], [-2.23, 4.38, 48.87], [-0.06, 1.39, 48.66], [-0.21, 4.38, 48.66], [-0.14, 2.89, 47.16], [-0.14, 5.88, 47.16], [-3.38, 1.39, 47.13], [-5.36, 4.38, 47.13], [-6.53, 2.77, 47.21], [-2.21, 3.01, 47.21], [-6.53, 0.01, 47.21], [-2.21, 5.76, 47.21], [-0.23, 4.38, 45.72], [-0.05, 1.39, 45.72], [-2.25, 4.38, 45.63], [-6.49, 1.39, 45.63], [-4.28, 4.39, 45.52], [-4.46, 1.39, 45.52], [-4.37, 5.88, 44.06], [-4.37, 2.89, 44.06], [-7.68, 4.39, 44.06], [-1.06, 1.38, 44.06], [-2.25, 5.77, 44.06], [-6.49, 0.0, 44.06], [-2.26, 3.0, 44.06], [-6.48, 2.77, 44.06], [-4.46, 1.39, 42.6], [-4.28, 4.39, 42.6], [-6.49, 1.39, 42.48], [-2.25, 4.38, 42.48], [-0.05, 1.39, 42.37], [-0.23, 4.38, 42.37], [-0.14, 2.89, 40.91], [-0.14, 5.88, 40.9], [-3.45, 1.4, 40.91], [-5.29, 4.38, 40.9], [-6.48, 2.78, 40.9], [-2.26, 3.0, 40.91], [-6.49, 0.01, 40.9], [-2.25, 5.77, 40.9], [-0.23, 4.38, 39.44], [-0.05, 1.39, 39.44], [-2.25, 4.38, 39.33], [-6.49, 1.39, 39.33], [-4.28, 4.39, 39.21], [-4.46, 1.39, 39.22], [-4.37, 5.88, 37.75], [-4.37, 2.89, 37.75], [-7.68, 4.39, 37.75], [-1.06, 1.38, 37.75], [-2.25, 5.77, 37.75], [-6.49, 0.0, 37.75], [-2.26, 3.0, 37.75], [-6.48, 2.77, 37.75], [-4.46, 1.39, 36.29], [-4.28, 4.39, 36.29], [-6.49, 1.39, 36.18], [-2.25, 4.38, 36.18], [-0.05, 1.39, 36.06], [-0.23, 4.38, 36.06], [-0.14, 2.89, 34.6], [-0.14, 5.88, 34.6], [-3.45, 1.4, 34.6], [-5.29, 4.38, 34.6], [-6.48, 2.78, 34.6], [-2.26, 3.0, 34.6], [-6.49, 0.01, 34.6], [-2.25, 5.77, 34.6], [-0.23, 4.38, 33.14], [-0.05, 1.39, 33.14], [-2.25, 4.38, 33.02], [-6.49, 1.39, 33.02], [-4.28, 4.39, 32.91], [-4.46, 1.39, 32.91], [-4.38, 5.87, 31.46], [-4.37, 2.89, 31.46], [-7.68, 4.39, 31.44], [-1.07, 1.39, 31.46], [-2.24, 5.76, 31.45], [-6.5, 0.01, 31.45], [-2.24, 3.0, 31.45], [-6.5, 2.79, 31.46], [-4.49, 1.39, 30.06], [-4.26, 4.37, 29.99], [-6.51, 1.42, 29.89], [-2.23, 4.37, 29.87], [-0.06, 1.4, 29.76], [-0.21, 4.37, 29.72], [-0.13, 2.91, 28.24], [-0.15, 5.88, 28.29], [-3.39, 1.32, 28.46], [-5.27, 4.45, 28.3], [-6.48, 2.86, 28.33], [-2.24, 2.95, 28.31], [-6.45, 0.05, 28.3], [-2.28, 5.7, 28.31], [-0.44, 4.49, 26.67], [-8.33, 1.4, 26.88], [-2.44, 4.18, 26.68], [-6.32, 1.49, 26.78], [-4.37, 4.59, 26.53], [-4.37, 1.58, 26.82]], "largest_force_eV_per_A": 0.058}, "notes_on_the_results": {"warnings": ["In r²SCAN's narrower gaps the two crystals' bands overlap, so charge that passes between them may make the offsets too small.", "The joined cell has rearranged, moving an atom of Cu in CuI by 1.6 Å, and another search could end elsewhere.", "The crystals have begun to react or mix, and the values include that. These atoms have lost at least half of their shortest bonds to their own crystal, and are bonded to the other: 1 Cu of CuI (from I to O).", "Alone, the slab of CuI has rearranged, moving an atom of Cu by 1.4 Å. Its bare levels are that slab's, and the work is measured against it."]}, "run_times": ["structure search with the learned potential PET-MAD and D3 (148 atoms): 480 s on 16 vCPUs (AMD EPYC).", "r²SCAN+rVV10 potentials and edges of a bulk crystal in our DFT code, 2 runs (2 to 14 atoms): 10 to 13 s each on 16 vCPUs (AMD EPYC, Intel Xeon).", "HSE06 band edges of a bulk crystal in our DFT code, 2 runs (2 to 14 atoms): 7 to 15 s each on 16 vCPUs (AMD EPYC).", "r²SCAN+rVV10 relaxation of a slab in our DFT code, 5 runs (36 to 148 atoms): 35 to 892 s each on 16 vCPUs (AMD EPYC, Intel Xeon).", "r²SCAN+rVV10 single point of a slab in our DFT code, 5 runs (36 to 148 atoms): 29 to 347 s each on 16 vCPUs (AMD EPYC)."]}